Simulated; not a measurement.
{"material": "Pna2₁ CdP₂(100) on Fd-3m La₂Zr₂O₇(110)", "family": "junctions of semiconductors and insulators", "design": {"substrate": "La2Zr2O7", "film": "CdP2", "fit": 1}, "method": "One abrupt interface between two stoichiometric slabs in vacuum, at 0 K, with the film strained to the substrate. Indices are on the axes of each space group's standard setting. Each crystal was relaxed beforehand in r²SCAN+rVV10 in VASP. The learned potential PET-MAD ranked its faces and endings, and with D3 chose the arrangement, and but for magnetic metals and some other magnets set the film's thinning and inner displacements and each slab's far face, which DFT holds as they are. r²SCAN+rVV10 in our DFT code (PAW, 480 eV, dipole correction) relaxed up to 6 Å on each side of the interface, and the same atoms of each slab alone, for up to three pairs of endings. The values are those of the pair with the highest work of separation less the cost of its two cuts, which is the potential's less what the bare slabs gain in DFT. Band edges are those of the unstrained bulk crystals in HSE06, plus any spin–orbit shift from r²SCAN in VASP, lined up by the atoms' potentials in each slab's middle, and followed to the interface along any field there.", "check_against_measurements": {"summary": "The valence offsets were compared with published measurements on 103 pairs, whatever face was measured, and the conduction offsets on 40, many of them derived from measured gaps. They were 0.91 and 0.93 eV off (root mean square). Half of the valence offsets were within 0.38 eV, but 19 missed by over 1 eV, and the worst by 3.9 eV. Sorted afterwards, those with a face that is said to be made neutral by a partly filled plane, or with a warning of a field, did no better than predicting no change, and those with a gap of over 6 eV were about 1.2 eV off. The work and the dipole are unchecked. About a fifth of the library was added after this comparison: most of its magnets, ordered alloys and semimetals, every crystal of over 24 atoms, and those with Pr, Nd or a noble gas.", "properties": {"valence offset": {"bar": "missed, with a mean error in a change of 0.92 eV, against a bar of 0.35 and 1.76 for predicting no change", "least_change_taken_as_resolved": "0.95 eV"}, "conduction offset": {"bar": "missed, with a mean error in a change of 0.70 eV, against a bar of 0.35 and 1.42 for predicting no change", "least_change_taken_as_resolved": "0.95 eV"}}}, "known_limit": "Our DFT code often warns that a k-mesh, which is shifted off Γ, lacks the crystal's symmetry. For 107 bulk crystals with that warning, the HSE06 gaps were within 0.1 eV of VASP's. Its effect on the slabs is untested.", "warnings": ["Nothing tests how far the two crystals would react in time, or whether this interface could be grown. Other faces, endings or oxygen contents can give very different values."], "caution": "Some of these results are doubtful; see the notes after them.", "substrate": {"formula": "La2Zr2O7", "space_group": "Fd-3m", "lattice_lengths_A": [10.784, 10.784, 10.784], "face": "(110)", "cells_in_the_ending": 1, "outer_planes_before_relaxing": "O₂, LaZr at 0.3 Å, O₂ at 0.7 Å, La₂Zr₂O₆ at 2.2 Å (the cut goes through a plane of O₄, and leaves it partly filled, with O₂)", "on_the_relaxed_bare_face": "each element's outermost atom lies at a depth of 0.0 Å for O, 0.2 Å for La and 0.3 Å for Zr", "hse06_gap_eV": 5.55, "r2scan_rvv10_gap_without_spin_orbit_coupling_eV": 4.49, "spin_orbit_coupling_included": true, "bare_ionisation_energy_eV": 6.64, "bare_electron_affinity_eV": 1.1}, "film": {"formula": "CdP2", "space_group": "Pna2_1", "lattice_lengths_A": [9.919, 5.402, 5.17], "face": "(100)", "cells_in_the_ending": 1, "outer_planes_before_relaxing": "Cd, P at 0.3 Å, P₂ at 1.5 Å, P at 2.7 Å", "on_the_relaxed_bare_face": "each element's outermost atom lies at a depth of 0.0 Å for P and 0.3 Å for Cd", "note": "The lattice lengths are the unstrained crystal's, and the bare levels the strained film's.", "hse06_gap_eV": 2.12, "r2scan_rvv10_gap_without_spin_orbit_coupling_eV": 1.6, "spin_orbit_coupling_included": true, "bare_ionisation_energy_eV": 5.04, "bare_electron_affinity_eV": 2.92}, "fit": "6 cells of CdP₂(100) on 2 of La₂Zr₂O₇(110), with [010] along [001], in 164.5 Å² and 364 atoms; the film is strained by −0.2% and −1.7% in the plane and +0.8% along its normal", "values": {"valence_offset_eV": 2.43, "conduction_offset_eV": -1.0, "work_of_separation_J_per_m2": 0.58, "shortest_distance_across_A": 2.2, "interface_dipole_eV": 0.82, "alignment": "straddling (type I), with the lower conduction edge in CdP₂ and the higher valence edge in CdP₂"}, "standard_errors": {}, "definitions": {"valence_offset_eV": "The film's valence edge less the substrate's.", "conduction_offset_eV": "The film's conduction edge less the substrate's.", "work_of_separation_J_per_m2": "The energy to part the interface into two relaxed slabs, with the film still strained.", "shortest_distance_across_A": "The shortest distance between an atom of the substrate and one of the film.", "interface_dipole_eV": "How far joining raises the film's levels against the substrate's, from where a common vacuum level puts them."}, "search": ["the learned potential PET-MAD, with D3's dispersion, relaxed 32 placings, and has a work of separation of 0.58 J/m² for this one", "La₂Zr₂O₇ ends, before relaxing and in one cell of its face, in O₂, LaZr at 0.3 Å, O₂ at 0.7 Å, La₂Zr₂O₆ at 2.2 Å (the cut goes through a plane of O₄, and leaves it partly filled, with O₂)", "CdP₂ ends, before relaxing and in one cell of its face, in Cd, P at 0.3 Å, P₂ at 1.5 Å, P at 2.7 Å"], "other_endings": [], "bonding": "shortest distance across 2.20 Å (Cd–O, the film's atom first); contacts within 1.17 times their covalent radii and 0.7 Å of both atoms' shortest: Cd–O 1.8 per nm² at 2.20–2.27 Å, P–Zr 0.6 per nm² at 2.89 Å, P–La 1.2 per nm² at 2.93–3.13 Å", "structure": {"cell_A": [[0.0, 10.784, 0.0], [-15.25, 0.0, 0.0], [0.0, 0.0, 53.76]], "symbols": "O O La Zr O O La La Zr Zr O O O O O O O O O O La La Zr Zr O O O O La La Zr Zr O O O O O O O O O O La La Zr Zr O O O O La La Zr Zr O O O O O O O O O O La La Zr Zr O O O O La La Zr Zr O O O O O O O O O O La La Zr Zr O O O O La La Zr Zr O O O O O O O O La Zr O O O O La Zr O O La La Zr Zr O O O O O O O O O O La La Zr Zr O O O O La La Zr Zr O O O O O O O O O O La La Zr Zr O O O O La La Zr Zr O O O O O O O O O O La La Zr Zr O O O O La La Zr Zr O O O O O O O O O O La La Zr Zr O O O O La La Zr Zr O O O O O O O O La Zr O O Cd P P P P Cd Cd P P P P Cd Cd P P P P Cd Cd P P P P Cd Cd P P P P Cd Cd P P P P Cd Cd P P P P Cd Cd P P P P Cd Cd P P P P Cd Cd P P P P Cd Cd P P P P Cd Cd P P P P Cd Cd P P P P Cd Cd P P P P Cd Cd P P P P Cd Cd P P P P Cd Cd P P P P Cd Cd P P P P Cd Cd P P P P Cd Cd P P P P Cd Cd P P P P Cd Cd P P P P Cd Cd P P P P Cd Cd P P P P Cd", "substrate_atoms": 220, "positions_from_the_learned_potential_A": [[-1.7, 8.13, 7.3], [-5.93, 8.14, 7.29], [-3.82, 9.62, 7.52], [-7.63, 9.26, 7.62], [-6.13, 0.01, 7.85], [-1.49, 0.01, 7.85], [-5.7, 6.74, 9.3], [-1.93, 6.74, 9.29], [-5.82, 1.2, 9.46], [-1.81, 1.2, 9.46], [-3.82, 8.34, 9.33], [-7.63, 5.55, 9.45], [-7.63, 2.13, 9.39], [-3.81, 0.68, 9.17], [-7.62, 8.57, 9.45], [-3.81, 5.23, 9.38], [-6.03, 10.75, 10.99], [-5.37, 2.71, 10.84], [-2.26, 2.71, 10.84], [-1.6, 10.75, 10.99], [-7.63, 4.05, 11.14], [-3.81, 9.31, 11.38], [-7.63, 9.36, 11.37], [-3.81, 4.12, 11.15], [-1.6, 8.11, 11.62], [-2.24, 5.39, 11.65], [-5.38, 5.39, 11.65], [-6.03, 8.11, 11.63], [-1.91, 1.35, 13.19], [-5.72, 1.35, 13.19], [-1.91, 6.74, 13.19], [-5.72, 6.74, 13.19], [-7.63, 2.7, 13.19], [-3.81, 0.0, 13.19], [-3.81, 7.63, 13.19], [-7.63, 5.85, 13.19], [-3.81, 3.16, 13.19], [-7.63, 10.32, 13.19], [-2.23, 5.39, 14.76], [-1.58, 8.09, 14.76], [-6.05, 8.09, 14.76], [-5.39, 5.39, 14.76], [-3.81, 9.44, 15.09], [-7.63, 4.04, 15.09], [-3.81, 4.04, 15.09], [-7.63, 9.44, 15.09], [-5.39, 2.7, 15.42], [-6.05, 0.0, 15.42], [-1.58, 0.0, 15.42], [-2.23, 2.7, 15.42], [-5.72, 6.74, 17.0], [-1.91, 6.74, 17.0], [-5.72, 1.35, 17.0], [-1.91, 1.35, 17.0], [-3.81, 8.09, 17.0], [-7.63, 5.39, 17.0], [-7.63, 2.23, 17.0], [-3.81, 0.46, 17.0], [-7.63, 8.55, 17.0], [-3.81, 4.93, 17.0], [-6.05, 0.0, 18.58], [-5.39, 2.7, 18.58], [-2.23, 2.7, 18.58], [-1.58, 0.0, 18.58], [-7.63, 4.04, 18.9], [-3.81, 9.44, 18.9], [-7.63, 9.44, 18.9], [-3.81, 4.04, 18.9], [-1.58, 8.09, 19.23], [-2.23, 5.39, 19.23], [-5.39, 5.39, 19.23], [-6.05, 8.09, 19.23], [-1.91, 1.35, 20.81], [-5.72, 1.35, 20.81], [-1.91, 6.74, 20.81], [-5.72, 6.74, 20.81], [-7.63, 2.7, 20.81], [-3.81, 0.0, 20.81], [-3.81, 7.63, 20.81], [-7.63, 5.85, 20.81], [-3.81, 3.16, 20.81], [-7.63, 10.32, 20.81], [-2.25, 5.4, 22.35], [-1.59, 8.11, 22.37], [-6.04, 8.11, 22.39], [-5.38, 5.4, 22.35], [-3.79, 9.27, 22.6], [-7.63, 4.08, 22.82], [-3.81, 4.11, 22.83], [-7.62, 9.38, 22.67], [-5.41, 2.73, 23.1], [-5.98, 10.76, 23.02], [-1.66, 10.76, 23.0], [-2.24, 2.73, 23.1], [-5.68, 6.74, 24.66], [-1.93, 6.7, 24.75], [-5.82, 1.26, 24.51], [-1.83, 1.24, 24.52], [-3.77, 8.36, 24.71], [-7.6, 5.55, 24.54], [-7.63, 2.16, 24.68], [-3.83, 1.01, 25.06], [-7.66, 8.57, 24.59], [-3.83, 5.22, 24.6], [-6.13, 10.69, 26.0], [-1.52, 10.63, 25.95], [-3.93, 9.77, 26.51], [-15.19, 9.28, 26.37], [-1.47, 7.95, 26.78], [-5.91, 8.11, 26.74], [-9.32, 8.13, 7.3], [-13.55, 8.14, 7.29], [-11.44, 9.62, 7.52], [-0.0, 9.26, 7.62], [-13.76, 0.01, 7.85], [-9.12, 0.01, 7.85], [-13.32, 6.74, 9.3], [-9.55, 6.74, 9.29], [-13.44, 1.2, 9.46], [-9.44, 1.2, 9.46], [-11.44, 8.34, 9.33], [-15.25, 5.55, 9.45], [-15.25, 2.13, 9.39], [-11.44, 0.68, 9.17], [-15.25, 8.57, 9.45], [-11.44, 5.23, 9.38], [-13.65, 10.75, 10.99], [-13.0, 2.71, 10.84], [-9.88, 2.71, 10.84], [-9.22, 10.75, 10.99], [-0.0, 4.05, 11.14], [-11.44, 9.31, 11.38], [-0.0, 9.36, 11.37], [-11.44, 4.12, 11.15], [-9.22, 8.11, 11.62], [-9.87, 5.39, 11.65], [-13.01, 5.39, 11.65], [-13.65, 8.11, 11.63], [-9.53, 1.35, 13.19], [-13.34, 1.35, 13.19], [-9.53, 6.74, 13.19], [-13.34, 6.74, 13.19], [-15.25, 2.7, 13.19], [-11.44, 0.0, 13.19], [-11.44, 7.63, 13.19], [-15.25, 5.85, 13.19], [-11.44, 3.16, 13.19], [-15.25, 10.32, 13.19], [-9.86, 5.39, 14.76], [-9.2, 8.09, 14.76], [-13.67, 8.09, 14.76], [-13.02, 5.39, 14.76], [-11.44, 9.44, 15.09], [-15.25, 4.04, 15.09], [-11.44, 4.04, 15.09], [-15.25, 9.44, 15.09], [-13.02, 2.7, 15.42], [-13.67, 0.0, 15.42], [-9.2, 0.0, 15.42], [-9.86, 2.7, 15.42], [-13.34, 6.74, 17.0], [-9.53, 6.74, 17.0], [-13.34, 1.35, 17.0], [-9.53, 1.35, 17.0], [-11.44, 8.09, 17.0], [-15.25, 5.39, 17.0], [-15.25, 2.23, 17.0], [-11.44, 0.46, 17.0], [-15.25, 8.55, 17.0], [-11.44, 4.93, 17.0], [-13.67, 0.0, 18.58], [-13.02, 2.7, 18.58], [-9.86, 2.7, 18.58], [-9.2, 0.0, 18.58], [-15.25, 4.04, 18.9], [-11.44, 9.44, 18.9], [-15.25, 9.44, 18.9], [-11.44, 4.04, 18.9], [-9.2, 8.09, 19.23], [-9.86, 5.39, 19.23], [-13.02, 5.39, 19.23], [-13.67, 8.09, 19.23], [-9.53, 1.35, 20.81], [-13.34, 1.35, 20.81], [-9.53, 6.74, 20.81], [-13.34, 6.74, 20.81], [-15.25, 2.7, 20.81], [-11.44, 0.0, 20.81], [-11.44, 7.63, 20.81], [-15.25, 5.85, 20.81], [-11.44, 3.16, 20.81], [-15.25, 10.32, 20.81], [-9.87, 5.4, 22.35], [-9.2, 8.11, 22.36], [-13.67, 8.14, 22.32], [-12.99, 5.42, 22.37], [-11.46, 9.27, 22.6], [-0.01, 4.1, 22.82], [-11.44, 4.12, 22.83], [-0.01, 9.38, 22.65], [-13.04, 2.75, 23.11], [-13.63, 10.77, 23.03], [-9.25, 10.75, 23.03], [-9.86, 2.72, 23.13], [-13.28, 6.67, 24.8], [-9.55, 6.71, 24.68], [-13.45, 1.28, 24.51], [-9.45, 1.24, 24.53], [-11.43, 8.28, 24.63], [-15.24, 5.53, 24.57], [-0.03, 2.17, 24.65], [-11.45, 0.92, 24.95], [-15.21, 8.55, 24.55], [-11.4, 5.17, 24.62], [-13.79, 0.02, 26.07], [-9.16, 10.72, 26.09], [-11.56, 9.7, 26.48], [-7.7, 9.3, 26.46], [-9.32, 8.01, 26.83], [-13.49, 8.16, 26.68], [-13.27, 9.82, 46.19], [-14.98, 7.96, 46.47], [-13.87, 6.62, 45.17], [-11.2, 8.98, 45.0], [-12.28, 7.46, 43.89], [-10.52, 5.62, 43.54], [-13.06, 8.31, 41.65], [-14.82, 10.17, 41.3], [-13.84, 6.32, 40.17], [-11.3, 9.25, 40.04], [-12.28, 5.41, 38.91], [-10.53, 7.26, 38.56], [-13.06, 9.95, 36.66], [-14.82, 8.1, 36.3], [-13.84, 6.55, 35.17], [-11.3, 9.01, 35.05], [-12.28, 7.47, 33.92], [-10.53, 5.61, 33.56], [-13.04, 8.21, 31.6], [-14.82, 10.07, 31.38], [-13.83, 6.37, 29.99], [-11.26, 9.24, 30.03], [-12.35, 5.38, 28.65], [-10.42, 7.14, 28.61], [-13.27, 4.43, 46.19], [-14.98, 2.57, 46.47], [-13.87, 1.23, 45.17], [-11.2, 3.58, 45.0], [-12.28, 2.07, 43.89], [-10.52, 0.23, 43.54], [-13.06, 2.92, 41.65], [-14.82, 4.78, 41.3], [-13.84, 0.93, 40.17], [-11.3, 3.86, 40.04], [-12.28, 0.01, 38.91], [-10.53, 1.87, 38.56], [-13.06, 4.56, 36.66], [-14.82, 2.71, 36.3], [-13.84, 1.16, 35.17], [-11.3, 3.62, 35.05], [-12.28, 2.07, 33.92], [-10.53, 0.22, 33.56], [-13.09, 3.08, 31.72], [-14.83, 4.9, 31.25], [-13.79, 0.93, 30.42], [-11.37, 4.01, 30.01], [-12.39, 0.0, 29.05], [-10.61, 1.83, 29.1], [-3.1, 9.82, 46.19], [-4.81, 7.96, 46.47], [-3.7, 6.62, 45.17], [-1.04, 8.98, 45.0], [-2.11, 7.46, 43.89], [-0.36, 5.62, 43.54], [-2.9, 8.31, 41.65], [-4.65, 10.17, 41.3], [-3.67, 6.32, 40.17], [-1.13, 9.25, 40.04], [-2.11, 5.41, 38.91], [-0.36, 7.26, 38.56], [-2.9, 9.95, 36.66], [-4.66, 8.1, 36.3], [-3.67, 6.55, 35.17], [-1.13, 9.01, 35.05], [-2.12, 7.47, 33.92], [-0.36, 5.61, 33.56], [-2.8, 8.17, 31.57], [-4.58, 10.04, 31.43], [-3.66, 6.27, 30.05], [-1.05, 9.24, 29.98], [-2.33, 5.1, 28.72], [-0.63, 7.0, 28.6], [-3.1, 4.43, 46.19], [-4.81, 2.57, 46.47], [-3.7, 1.23, 45.17], [-1.04, 3.58, 45.0], [-2.11, 2.07, 43.89], [-0.36, 0.23, 43.54], [-2.9, 2.92, 41.65], [-4.65, 4.78, 41.3], [-3.67, 0.93, 40.17], [-1.13, 3.86, 40.04], [-2.11, 0.01, 38.91], [-0.36, 1.87, 38.56], [-2.9, 4.56, 36.66], [-4.66, 2.71, 36.3], [-3.67, 1.16, 35.17], [-1.13, 3.62, 35.05], [-2.12, 2.07, 33.92], [-0.36, 0.22, 33.56], [-2.95, 3.02, 31.75], [-4.7, 4.83, 31.29], [-3.58, 0.87, 30.4], [-1.19, 3.92, 30.1], [-2.22, 10.74, 28.96], [-0.48, 1.79, 29.04], [-8.18, 9.82, 46.19], [-9.89, 7.96, 46.47], [-8.78, 6.62, 45.17], [-6.12, 8.98, 45.0], [-7.2, 7.46, 43.89], [-5.44, 5.62, 43.54], [-7.98, 8.31, 41.65], [-9.74, 10.17, 41.3], [-8.76, 6.32, 40.17], [-6.21, 9.25, 40.04], [-7.2, 5.41, 38.91], [-5.44, 7.26, 38.56], [-7.98, 9.95, 36.66], [-9.74, 8.1, 36.3], [-8.75, 6.55, 35.17], [-6.21, 9.01, 35.05], [-7.2, 7.47, 33.92], [-5.44, 5.61, 33.56], [-7.94, 8.24, 31.66], [-9.71, 10.06, 31.37], [-8.67, 6.27, 30.19], [-6.12, 9.19, 30.13], [-7.4, 5.2, 28.73], [-5.66, 7.07, 28.67], [-8.18, 4.43, 46.19], [-9.89, 2.57, 46.47], [-8.78, 1.23, 45.17], [-6.12, 3.58, 45.0], [-7.2, 2.07, 43.89], [-5.44, 0.23, 43.54], [-7.98, 2.92, 41.65], [-9.74, 4.78, 41.3], [-8.76, 0.93, 40.17], [-6.21, 3.86, 40.04], [-7.2, 0.01, 38.91], [-5.44, 1.87, 38.56], [-7.98, 4.56, 36.66], [-9.74, 2.71, 36.3], [-8.75, 1.16, 35.17], [-6.21, 3.62, 35.05], [-7.2, 2.07, 33.92], [-5.44, 0.22, 33.56], [-8.02, 2.96, 31.71], [-9.78, 4.8, 31.31], [-8.65, 0.83, 30.32], [-6.28, 3.92, 30.07], [-7.21, 10.63, 28.97], [-5.56, 1.77, 29.1]], "relaxed_positions_A": [[-1.7, 8.13, 7.3], [-5.93, 8.14, 7.29], [-3.82, 9.62, 7.52], [-7.63, 9.26, 7.62], [-6.13, 0.01, 7.85], [-1.49, 0.01, 7.85], [-5.7, 6.74, 9.3], [-1.93, 6.74, 9.29], [-5.82, 1.2, 9.46], [-1.81, 1.2, 9.46], [-3.82, 8.34, 9.33], [-7.63, 5.55, 9.45], [-7.63, 2.13, 9.39], [-3.81, 0.68, 9.17], [-7.62, 8.57, 9.45], [-3.81, 5.23, 9.38], [-6.03, 10.75, 10.99], [-5.37, 2.71, 10.84], [-2.26, 2.71, 10.84], [-1.6, 10.75, 10.99], [-7.63, 4.05, 11.14], [-3.81, 9.31, 11.38], [-7.63, 9.36, 11.37], [-3.81, 4.12, 11.15], [-1.6, 8.11, 11.62], [-2.24, 5.39, 11.65], [-5.38, 5.39, 11.65], [-6.03, 8.11, 11.63], [-1.91, 1.35, 13.19], [-5.72, 1.35, 13.19], [-1.91, 6.74, 13.19], [-5.72, 6.74, 13.19], [-7.63, 2.7, 13.19], [-3.81, 0.0, 13.19], [-3.81, 7.63, 13.19], [-7.63, 5.85, 13.19], [-3.81, 3.16, 13.19], [-7.63, 10.32, 13.19], [-2.23, 5.39, 14.76], [-1.58, 8.09, 14.76], [-6.05, 8.09, 14.76], [-5.39, 5.39, 14.76], [-3.81, 9.44, 15.09], [-7.63, 4.04, 15.09], [-3.81, 4.04, 15.09], [-7.63, 9.44, 15.09], [-5.39, 2.7, 15.42], [-6.05, 0.0, 15.42], [-1.58, 0.0, 15.42], [-2.23, 2.7, 15.42], [-5.72, 6.74, 17.0], [-1.91, 6.74, 17.0], [-5.72, 1.35, 17.0], [-1.91, 1.35, 17.0], [-3.81, 8.09, 17.0], [-7.63, 5.39, 17.0], [-7.63, 2.23, 17.0], [-3.81, 0.46, 17.0], [-7.63, 8.55, 17.0], [-3.81, 4.93, 17.0], [-6.05, 0.0, 18.58], [-5.39, 2.7, 18.58], [-2.23, 2.7, 18.58], [-1.58, 0.0, 18.58], [-7.63, 4.04, 18.9], [-3.81, 9.44, 18.9], [-7.63, 9.44, 18.9], [-3.81, 4.04, 18.9], [-1.58, 8.09, 19.23], [-2.23, 5.39, 19.23], [-5.39, 5.39, 19.23], [-6.05, 8.09, 19.23], [-1.91, 1.35, 20.81], [-5.72, 1.35, 20.81], [-1.91, 6.74, 20.81], [-5.72, 6.74, 20.81], [-7.63, 2.7, 20.81], [-3.81, 0.0, 20.81], [-3.81, 7.63, 20.81], [-7.63, 5.85, 20.81], [-3.81, 3.16, 20.81], [-7.63, 10.32, 20.81], [-2.24, 5.4, 22.36], [-1.59, 8.11, 22.37], [-6.04, 8.1, 22.39], [-5.38, 5.4, 22.35], [-3.79, 9.29, 22.62], [-7.62, 4.07, 22.83], [-3.81, 4.11, 22.84], [-7.62, 9.38, 22.68], [-5.41, 2.72, 23.1], [-5.98, 10.75, 23.03], [-1.66, 10.76, 23.0], [-2.23, 2.72, 23.09], [-5.68, 6.74, 24.66], [-1.92, 6.71, 24.72], [-5.81, 1.26, 24.53], [-1.83, 1.24, 24.53], [-3.78, 8.35, 24.7], [-7.61, 5.54, 24.55], [-7.63, 2.16, 24.67], [-3.83, 0.99, 25.05], [-7.66, 8.56, 24.6], [-3.83, 5.2, 24.61], [-6.13, 10.69, 26.03], [-1.51, 10.63, 25.96], [-3.9, 9.74, 26.52], [-15.19, 9.26, 26.36], [-1.47, 7.93, 26.78], [-5.91, 8.09, 26.74], [-9.32, 8.13, 7.3], [-13.55, 8.14, 7.29], [-11.44, 9.62, 7.52], [-0.0, 9.26, 7.62], [-13.76, 0.01, 7.85], [-9.12, 0.01, 7.85], [-13.32, 6.74, 9.3], [-9.55, 6.74, 9.29], [-13.44, 1.2, 9.46], [-9.44, 1.2, 9.46], [-11.44, 8.34, 9.33], [-15.25, 5.55, 9.45], [-15.25, 2.13, 9.39], [-11.44, 0.68, 9.17], [-15.25, 8.57, 9.45], [-11.44, 5.23, 9.38], [-13.65, 10.75, 10.99], [-13.0, 2.71, 10.84], [-9.88, 2.71, 10.84], [-9.22, 10.75, 10.99], [-0.0, 4.05, 11.14], [-11.44, 9.31, 11.38], [-0.0, 9.36, 11.37], [-11.44, 4.12, 11.15], [-9.22, 8.11, 11.62], [-9.87, 5.39, 11.65], [-13.01, 5.39, 11.65], [-13.65, 8.11, 11.63], [-9.53, 1.35, 13.19], [-13.34, 1.35, 13.19], [-9.53, 6.74, 13.19], [-13.34, 6.74, 13.19], [-15.25, 2.7, 13.19], [-11.44, 0.0, 13.19], [-11.44, 7.63, 13.19], [-15.25, 5.85, 13.19], [-11.44, 3.16, 13.19], [-15.25, 10.32, 13.19], [-9.86, 5.39, 14.76], [-9.2, 8.09, 14.76], [-13.67, 8.09, 14.76], [-13.02, 5.39, 14.76], [-11.44, 9.44, 15.09], [-15.25, 4.04, 15.09], [-11.44, 4.04, 15.09], [-15.25, 9.44, 15.09], [-13.02, 2.7, 15.42], [-13.67, 0.0, 15.42], [-9.2, 0.0, 15.42], [-9.86, 2.7, 15.42], [-13.34, 6.74, 17.0], [-9.53, 6.74, 17.0], [-13.34, 1.35, 17.0], [-9.53, 1.35, 17.0], [-11.44, 8.09, 17.0], [-15.25, 5.39, 17.0], [-15.25, 2.23, 17.0], [-11.44, 0.46, 17.0], [-15.25, 8.55, 17.0], [-11.44, 4.93, 17.0], [-13.67, 0.0, 18.58], [-13.02, 2.7, 18.58], [-9.86, 2.7, 18.58], [-9.2, 0.0, 18.58], [-15.25, 4.04, 18.9], [-11.44, 9.44, 18.9], [-15.25, 9.44, 18.9], [-11.44, 4.04, 18.9], [-9.2, 8.09, 19.23], [-9.86, 5.39, 19.23], [-13.02, 5.39, 19.23], [-13.67, 8.09, 19.23], [-9.53, 1.35, 20.81], [-13.34, 1.35, 20.81], [-9.53, 6.74, 20.81], [-13.34, 6.74, 20.81], [-15.25, 2.7, 20.81], [-11.44, 0.0, 20.81], [-11.44, 7.63, 20.81], [-15.25, 5.85, 20.81], [-11.44, 3.16, 20.81], [-15.25, 10.32, 20.81], [-9.87, 5.4, 22.36], [-9.2, 8.11, 22.37], [-13.67, 8.13, 22.34], [-12.99, 5.41, 22.37], [-11.46, 9.29, 22.61], [-0.01, 4.08, 22.83], [-11.44, 4.11, 22.83], [-0.01, 9.38, 22.65], [-13.04, 2.74, 23.1], [-13.64, 10.77, 23.03], [-9.25, 10.75, 23.04], [-9.85, 2.71, 23.11], [-13.3, 6.68, 24.75], [-9.56, 6.7, 24.66], [-13.45, 1.28, 24.52], [-9.45, 1.25, 24.53], [-11.43, 8.27, 24.63], [-15.25, 5.51, 24.58], [-0.03, 2.17, 24.66], [-11.45, 0.88, 24.93], [-15.22, 8.53, 24.54], [-11.41, 5.16, 24.62], [-13.78, 0.01, 26.08], [-9.14, 10.73, 26.1], [-11.53, 9.68, 26.47], [-7.7, 9.29, 26.46], [-9.36, 8.04, 26.83], [-13.51, 8.12, 26.67], [-13.27, 9.83, 46.25], [-14.98, 7.97, 46.53], [-13.87, 6.63, 45.23], [-11.21, 8.98, 45.06], [-12.28, 7.47, 43.96], [-10.53, 5.63, 43.61], [-13.07, 8.32, 41.72], [-14.82, 10.17, 41.37], [-13.84, 6.33, 40.24], [-11.3, 9.26, 40.11], [-12.29, 5.41, 38.98], [-10.53, 7.27, 38.63], [-13.07, 9.96, 36.73], [-14.83, 8.11, 36.37], [-13.84, 6.56, 35.24], [-11.3, 9.02, 35.11], [-12.29, 7.47, 33.98], [-10.53, 5.62, 33.63], [-13.04, 8.22, 31.65], [-14.83, 10.09, 31.42], [-13.82, 6.37, 30.02], [-11.25, 9.23, 30.09], [-12.34, 5.36, 28.68], [-10.41, 7.15, 28.64], [-13.27, 4.44, 46.25], [-14.98, 2.57, 46.53], [-13.87, 1.24, 45.23], [-11.21, 3.59, 45.06], [-12.28, 2.08, 43.96], [-10.53, 0.24, 43.61], [-13.07, 2.93, 41.72], [-14.82, 4.78, 41.37], [-13.84, 0.94, 40.24], [-11.3, 3.87, 40.11], [-12.29, 0.02, 38.98], [-10.53, 1.88, 38.63], [-13.07, 4.57, 36.73], [-14.83, 2.71, 36.37], [-13.84, 1.17, 35.24], [-11.3, 3.63, 35.11], [-12.29, 2.08, 33.98], [-10.53, 0.22, 33.63], [-13.07, 3.07, 31.76], [-14.81, 4.9, 31.29], [-13.79, 0.92, 30.42], [-11.35, 3.98, 30.04], [-12.39, -0.04, 29.06], [-10.61, 1.8, 29.1], [-3.1, 9.83, 46.25], [-4.81, 7.97, 46.53], [-3.7, 6.63, 45.23], [-1.04, 8.98, 45.06], [-2.12, 7.47, 43.96], [-0.36, 5.63, 43.61], [-2.9, 8.32, 41.72], [-4.66, 10.17, 41.37], [-3.68, 6.33, 40.24], [-1.13, 9.26, 40.11], [-2.12, 5.41, 38.98], [-0.36, 7.27, 38.63], [-2.9, 9.96, 36.73], [-4.66, 8.11, 36.37], [-3.67, 6.56, 35.24], [-1.13, 9.02, 35.11], [-2.12, 7.47, 33.98], [-0.36, 5.62, 33.63], [-2.81, 8.18, 31.63], [-4.6, 10.07, 31.47], [-3.64, 6.26, 30.07], [-1.05, 9.21, 30.03], [-2.32, 5.08, 28.75], [-0.61, 6.99, 28.6], [-3.1, 4.44, 46.25], [-4.81, 2.57, 46.53], [-3.7, 1.24, 45.23], [-1.04, 3.59, 45.06], [-2.12, 2.08, 43.96], [-0.36, 0.24, 43.61], [-2.9, 2.93, 41.72], [-4.66, 4.78, 41.37], [-3.68, 0.94, 40.24], [-1.13, 3.87, 40.11], [-2.12, 0.02, 38.98], [-0.36, 1.88, 38.63], [-2.9, 4.57, 36.73], [-4.66, 2.71, 36.37], [-3.67, 1.17, 35.24], [-1.13, 3.63, 35.11], [-2.12, 2.08, 33.98], [-0.36, 0.22, 33.63], [-2.93, 3.02, 31.78], [-4.69, 4.84, 31.34], [-3.58, 0.87, 30.41], [-1.16, 3.9, 30.14], [-2.22, 10.7, 28.98], [-0.5, 1.76, 29.04], [-8.19, 9.83, 46.25], [-9.9, 7.97, 46.53], [-8.79, 6.63, 45.23], [-6.12, 8.98, 45.06], [-7.2, 7.47, 43.96], [-5.44, 5.63, 43.61], [-7.98, 8.32, 41.72], [-9.74, 10.17, 41.37], [-8.76, 6.33, 40.24], [-6.22, 9.26, 40.11], [-7.2, 5.41, 38.98], [-5.45, 7.27, 38.63], [-7.98, 9.96, 36.73], [-9.74, 8.11, 36.37], [-8.76, 6.56, 35.24], [-6.22, 9.02, 35.11], [-7.2, 7.47, 33.98], [-5.45, 5.62, 33.63], [-7.94, 8.25, 31.71], [-9.71, 10.08, 31.43], [-8.66, 6.27, 30.24], [-6.12, 9.18, 30.16], [-7.39, 5.18, 28.8], [-5.65, 7.07, 28.68], [-8.19, 4.44, 46.25], [-9.9, 2.57, 46.53], [-8.79, 1.24, 45.23], [-6.12, 3.59, 45.06], [-7.2, 2.08, 43.96], [-5.44, 0.24, 43.61], [-7.98, 2.93, 41.72], [-9.74, 4.78, 41.37], [-8.76, 0.94, 40.24], [-6.22, 3.87, 40.11], [-7.2, 0.02, 38.98], [-5.45, 1.88, 38.63], [-7.98, 4.57, 36.73], [-9.74, 2.71, 36.37], [-8.76, 1.17, 35.24], [-6.22, 3.63, 35.11], [-7.2, 2.08, 33.98], [-5.45, 0.22, 33.63], [-8.02, 2.96, 31.75], [-9.78, 4.8, 31.36], [-8.64, 0.83, 30.35], [-6.26, 3.9, 30.13], [-7.23, 10.61, 28.98], [-5.58, 1.75, 29.12]], "largest_force_eV_per_A": 0.034}, "notes_on_the_results": {"warnings": ["La₂Zr₂O₇'s bare levels, and so the dipole, are those of its partly filled plane, and may be far from a real surface's. So may the line-up, where the crystals hardly bond."]}, "run_times": ["structure search with the learned potential PET-MAD and D3 (364 atoms): 1,740 s on 16 vCPUs (AMD EPYC).", "r²SCAN+rVV10 potentials and edges of a bulk crystal in our DFT code, 2 runs (12 to 22 atoms): 7 to 9 s each on 16 vCPUs (AMD EPYC).", "HSE06 band edges of a bulk crystal in our DFT code (22 atoms): 13 s on 60 vCPUs (AMD EPYC).", "HSE06 band edges of a bulk crystal in our DFT code (12 atoms): 13 s on 16 vCPUs (AMD EPYC).", "r²SCAN+rVV10 relaxation of a slab in our DFT code (364 atoms): 1,598 s on 60 vCPUs (Intel Xeon).", "r²SCAN+rVV10 single point of a slab in our DFT code (364 atoms): 721 s on 60 vCPUs (Intel Xeon).", "r²SCAN+rVV10 relaxation of a slab in our DFT code, 2 runs (144 to 220 atoms): 196 to 373 s each on 16 vCPUs (AMD EPYC, Intel Xeon).", "r²SCAN+rVV10 single point of a slab in our DFT code, 2 runs (144 to 220 atoms): 121 to 163 s each on 16 vCPUs (AMD EPYC, Intel Xeon)."]}